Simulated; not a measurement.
{"formula": "Ta11Ga4", "space_group": "P2/m", "property": "orbital make-up of the electronic states", "method": {"name": "r²SCAN, with Löwdin's projections of the states", "program": "our DFT code", "known_error": "In our tests on 61 crystals, our DFT code and VASP agreed within 0.05 eV on a centre and 1 point on a share nine times in ten, but another choice of orbitals often changes a share by 10 to 60% of itself, and typically moves a centre by 0.1 eV, or by 0.3 for an early metal's d and 0.7 for a metal's p."}, "notes": ["Our DFT code projects the states on free atoms' orbitals, made orthogonal by Löwdin's method, and our own script averages over energy, so counts and shares are approximate.", "A shell's centre is the mean energy of the middle 80% of its filled states, over all its element's atoms, and its marks are the means around their 10% and 90% points. Its count includes its share of the bonds, so a formally empty shell has one too.", "Energies are from the Fermi level, and states are counted down to −17 eV. A shell may have gaps between its marks, so its centre is a mean and needn't be a level. Weight in a distant band can pull a mark far out, and the centre too.", "Densities of states are of both spins, and are converged to about 5%, except beside narrow peaks and in dips. Those at the Fermi level are averaged over about 0.1 eV, so beside a steep edge they take in its tail.", "The rest of the states lies in shells that aren't named, such as most elements' outer s, or in no orbital, as between the atoms. Most metals' empty p shells aren't projected on, so their neighbours' counts and shares take in part of that weight.", "These states are calculated without spin–orbit coupling, which would split Ta 5d."], "structure": {"cell": {"a": 9.908, "b": 5.171, "c": 10.026, "beta": 90.55}, "sites": [["Ta", "2m", 0.1291, 0, 0.463], ["Ta", "2m", 0.2576, 0, 0.9328], ["Ta", "2m", 0.3972, 0, 0.3968], ["Ta", "2m", 0.4639, 0, 0.1296], ["Ta", "2n", 0.0373, 0.5, 0.6268], ["Ta", "2n", 0.1014, 0.5, 0.897], ["Ta", "2n", 0.3695, 0.5, 0.9628], ["Ta", "4o", 0.181, 0.2503, 0.1852], ["Ta", "4o", 0.3184, 0.2465, 0.6781], ["Ga", "1a", 0, 0, 0], ["Ga", "1h", 0.5, 0.5, 0.5], ["Ga", "2m", 0.0674, 0, 0.7333], ["Ga", "2n", 0.2354, 0.5, 0.434], ["Ga", "2n", 0.4329, 0.5, 0.2371]], "relaxed_in": "r²SCAN", "starting_structure": "a guess, made by putting other elements into another crystal's structure, and relaxing or resizing it with learned potentials"}, "values": {"filled_shells": {"Ta 5d": {"electrons_per_atom": 4.0, "centre_eV": -2.12, "lower_mark_eV": -4.7, "upper_mark_eV": -0.5}, "Ga 4s": {"electrons_per_atom": 1.0, "centre_eV": -7.4, "lower_mark_eV": -9.7, "upper_mark_eV": -3.2}, "Ga 4p": {"electrons_per_atom": 2.4, "centre_eV": -3.46, "lower_mark_eV": -7.0, "upper_mark_eV": -1.2}}, "states_at_the_fermi_level_per_eV_per_atom": 0.57, "mean_states_per_eV_per_atom_in_ranges_from_the_fermi_level": {"−1.5 to 0 eV": 0.82, "−0.3 to 0 eV": 0.64, "0 to 0.3 eV": 0.65, "0 to 1.5 eV": 0.56}, "shares_at_the_fermi_level_percent": {"Ta 5d": 86, "Ga 4p": 5, "Ga 4s": 1, "the rest": 8}, "states_at_the_fermi_level_per_eV_per_atom_of_its_element": {"Ta 5d": 0.68, "Ga 4s": 0.02, "Ga 4p": 0.1}}, "ground_state": {"method": "r²SCAN", "program": "our DFT code", "energy_above_hull_meV_per_atom": 39, "magnetic_order": "none"}, "notes_on_the_results": {"notes": ["Within 1.5 eV of the Fermi level the density of states, per eV and atom and averaged over about 0.1 eV, is highest (1.08) at the lower end of that range. Within 1.5 eV of the Fermi level it is lowest (0.44) at +1.30 eV."]}, "run_times": {"this_property": ["Our DFT code, r²SCAN single point with density of states (30 atoms, 112 k-points, 637-point k-mesh for the density of states): 4.3 min on 16 vCPUs (Intel Xeon)."]}}